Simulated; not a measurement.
{"title": "Diffusion of Al through MoP, as an interstitial", "series": ["Al in conducting borides, oxides and phosphides, between the sites", "Guests in MoP, between the sites"], "method": "Plane-wave PAW DFT in our DFT code, in a neutral periodic cell of the ideal crystal, of fixed size, at 0 K, with no zero-point energy or spin–orbit coupling. The learned potential PET-OMat-S 1.0 proposed starting structures, and gives none of the values. r²SCAN relaxed them with quicker settings: a 2×2×2 k-mesh, a smearing of 0.2 eV, coarser grids, larger cores for a host's late metals, and plane waves that fade out around 390 eV. r²SCAN's energies are single points at those structures, on a 5×5×5 mesh (interpolated from a coarser one) with that cutoff at 450 eV and a search for lower electronic and magnetic states, and are extrapolated from a smearing of 0.1 eV to none. PBEsol, RPBE and optB86b-vdW gave single points on the coarse mesh, with spin only where r²SCAN has moments and with those structures stretched to each one's own lattice, and take r²SCAN's correction for the mesh. HSE06 did likewise at r²SCAN's lattice, for r²SCAN's lowest form and highest saddle alone, though a hybrid on so coarse a mesh is unreliable in a conductor.", "search": "The potential found 7 forms and tried 40 paths between them. r²SCAN then made 10 relaxations, screened the saddles that could matter by single points, and made 2 climbing-image elastic bands, from bent starts. No saddle's vibrations were calculated. The search lets the guest push out a host atom that stays near, but adds no other defect to the ideal crystal. This is diffusion through the perfect lattice, while in a real film grain boundaries are often much faster.", "definitions": "The migration barrier is the highest saddle of the lowest path found on which the guest can travel without end, over the defect's lowest form. The highest saddle over the guest's own element is the solution energy plus the barrier. The guest comes from face-centred cubic Al. A relaxation volume is by how much the defect would swell the crystal at a fixed shape (which the bulk modulus also assumes), and directions are on the conventional cell's three axes.", "known_errors": "Interstitials' barriers in compounds haven't been checked against measurements. In tests, a final mesh 1.6 times as dense moved 9 barriers by 0.01 eV on average (0.4% of their size, and 0.03 eV at most), and 21 vacancies' formation energies by 0.03 eV on average (1.4% of their size, and 0.13 eV at most). Cells of twice the size moved 14 barriers by 0.09 eV on average (3.0% of their size, and 0.39 eV at most), and 12 vacancies' formation energies by 0.07 eV on average (2.3% of their size, and 0.29 eV at most). VASP in our DFT code's place moved 7 barriers by 0.01 eV on average (0.3% of their size, and 0.02 eV at most), and 4 vacancies' formation energies by 0.01 eV on average (0.3% of their size, and 0.02 eV at most). The search can miss a lower path or form. Of 53 routes that a test searched again, twice as hard and with other potentials, 4 ended with a saddle or a resting form over 0.1 eV lower, and 2 with one that much higher, by up to 23% of the barrier. ", "host": {"name": "MoP", "structure": "WC type", "space_group": "P-6m2 (187)", "r²SCAN lattice constants, Å": [3.236, 3.236, 3.181], "r²SCAN bulk modulus, GPa": 233, "supercell": "128 sites, at least 12.73 Å from their images", "formation energy, eV per atom": {"r²SCAN": -0.71, "PBEsol": -0.76, "RPBE": -0.63, "optB86b-vdW": -0.69}, "r²SCAN mean Bader charges, e": {"Mo": 0.81, "P": -0.81}, "r²SCAN chemical potentials, in eV from the pure elements'": {"Mo-rich": {"Mo": 0.0, "P": -1.41}, "P-rich": {"Mo": -1.41, "P": 0.0}}}, "values": {"migration barrier, eV": {"r²SCAN": 1.37, "PBEsol": 1.13, "RPBE": 1.18, "optB86b-vdW": 1.24, "HSE06": 1.26}, "solution energy, eV": {"r²SCAN": 4.56, "PBEsol": 4.77, "RPBE": 4.55, "optB86b-vdW": 4.59}, "highest saddle over the guest's own element, eV": {"r²SCAN": 5.93, "PBEsol": 5.89, "RPBE": 5.73, "optB86b-vdW": 5.83}, "directions": "That barrier is for travel within the (0 0 1) plane or any equivalent.", "migration barrier in all three dimensions, eV": {"r²SCAN": 1.45, "PBEsol": 1.29, "RPBE": 1.18, "optB86b-vdW": 1.29}, "agreement": "r²SCAN, PBEsol, RPBE and optB86b-vdW put the migration barrier from 1.13 to 1.37 eV, a spread of 18% of r²SCAN's value."}, "rates": {"about": "Each is log₁₀ of a rate in s⁻¹, as ν exp(−E/kT) with that functional's energy. ν is 6.3 THz, the frequency in a sine-shaped well of the limiting hop's r²SCAN height, length and mass. That leaves out the entropy and the number of equivalent hops, which can add two or more decades, and an error of 0.1 eV is 0.75 decades at 400 °C.", "one interstitial's passages over the highest saddle": {"100 °C": {"r²SCAN": -5.8, "PBEsol": -2.4, "RPBE": -3.2, "optB86b-vdW": -3.9}, "400 °C": {"r²SCAN": 2.5, "PBEsol": 4.4, "RPBE": 3.9, "optB86b-vdW": 3.5}, "800 °C": {"r²SCAN": 6.3, "PBEsol": 7.5, "RPBE": 7.2, "optB86b-vdW": 7.0}}}, "the lowest form, in r²SCAN": {"form": "The guest lies off the sites, 1.87 Å from the nearest.", "guest's nearest atoms' distances, Å": {"P": [2.15, 2.15, 2.16], "Mo": [2.51, 2.51, 2.51, 2.51, 2.51, 2.51]}, "guest's Bader charge, e": 2.12, "guest's Bader volume, Å³": 4.0, "guest's moment, μB": 0.0, "relaxation volume, Å³": 15.7, "atoms around the guest (x y z from it, Å)": "P -0.01 -2.15 0.00; P 1.86 1.08 0.00; P -1.87 1.08 0.00; Mo 1.67 -0.96 1.60; Mo 0.00 1.93 1.60; Mo -1.67 -0.96 1.60; Mo 1.67 -0.96 -1.60; Mo 0.00 1.93 -1.60; Mo -1.67 -0.96 -1.60"}, "the highest saddle, in r²SCAN": {"on a hop in which": "the guest moves 1.71 Å and an atom of P moves 1.7 Å", "guest's nearest atoms' distances, Å": {"P": [2.26, 2.58, 2.72], "Mo": [2.38, 2.38, 2.51, 2.51]}, "guest's Bader charge, e": 1.88, "guest's Bader volume, Å³": 5.7, "guest's moment, μB": 0.0, "relaxation volume, Å³": 15.3, "atoms around the guest (x y z from it, Å)": "P 2.19 -0.58 0.00; Mo -1.03 1.33 1.69; Mo -1.03 1.33 -1.69; Mo 0.77 -1.75 -1.62; Mo 0.77 -1.75 1.62; P -2.55 0.33 0.00; P -0.91 -2.57 0.00; Mo 2.35 1.21 -1.59; Mo 2.35 1.21 1.59; P -0.91 3.11 0.00; P 0.67 0.29 -3.16; P 0.67 0.29 3.16; Mo -2.49 -1.56 -1.59; Mo -2.49 -1.56 1.59"}, "path": {"about": "Energies here are r²SCAN's with the quicker settings, over form A, which is the lowest with the final ones. These hops can be repeated without end, and each round advances the guest by 3.24 Å along [1 1 0] on average.", "forms": {"A": {"energy, eV": 0.0, "form": "The guest lies off the sites, 1.87 Å from the nearest."}, "B": {"energy, eV": 1.3, "form": "The guest is on a site of P, 0.37 Å from its centre. An atom of P (2.2 Å from the guest) lies off the sites, 2.18 Å from an atom of P."}}, "hops": [{"from": "A", "to": "B", "in which": "the guest moves 1.71 Å and an atom of P moves 1.7 Å", "top, eV": 1.38}, {"from": "B", "to": "A", "in which": "the guest moves 1.71 Å and an atom of P moves 1.7 Å", "top, eV": 1.38}]}, "run_times": ["r²SCAN relaxation of the perfect supercell, in our DFT code (128 atoms): 72 s on 16 vCPUs (AMD EPYC).", "r²SCAN single points at the full cutoff, on the fine mesh with a search for lower electronic states, and on the coarse mesh, in our DFT code (128 atoms): 1,116 s on 16 vCPUs (Intel Xeon).", "single points in PBEsol, RPBE, optB86b-vdW, in our DFT code, 2 runs (128 to 129 atoms): 131 to 818 s each on 8 vCPUs (AMD EPYC).", "relaxations of a reference crystal or molecule in each functional, in our DFT code, 8 runs (1 to 8 atoms): 5 to 62 s each on 8 vCPUs (AMD EPYC).", "a search for forms and paths with the learned potential PET-OMat-S 1.0, which only proposes structures (129 atoms): 626 s on 8 vCPUs (AMD EPYC).", "a stretch of the search for the lowest path, which is many r²SCAN relaxations and elastic bands, in our DFT code (129 atoms): 2,291 s on 16 vCPUs (AMD EPYC).", "r²SCAN single points at the full cutoff, on the fine mesh with a search for lower electronic states, and on the coarse mesh, in our DFT code, 3 runs (129 atoms): 575 to 991 s each on 32 vCPUs (AMD EPYC).", "single points in HSE06, in our DFT code (129 atoms): 54 s on one H200."]}